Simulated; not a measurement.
{"material": "F-43m GaSb(100) on Fm-3m LiI(100)", "family": "junctions of semiconductors and insulators", "design": {"substrate": "LiI", "film": "GaSb", "fit": 1}, "method": "One abrupt interface between two stoichiometric slabs in vacuum, at 0 K, with the film strained to the substrate. Indices are on the axes of each space group's standard setting. Each crystal was relaxed beforehand in r²SCAN+rVV10 in VASP. The learned potential PET-MAD ranked its faces and endings, and with D3 chose the arrangement, and but for magnetic metals and some other magnets set the film's thinning and inner displacements and each slab's far face, which DFT holds as they are. r²SCAN+rVV10 in our DFT code (PAW, 480 eV, dipole correction) relaxed up to 6 Å on each side of the interface, and the same atoms of each slab alone, for up to three pairs of endings. The values are those of the pair with the highest work of separation less the cost of its two cuts, which is the potential's less what the bare slabs gain in DFT. Band edges are those of the unstrained bulk crystals in HSE06, plus any spin–orbit shift from r²SCAN in VASP, lined up by the atoms' potentials in each slab's middle, and followed to the interface along any field there.", "check_against_measurements": {"summary": "The valence offsets were compared with published measurements on 103 pairs, whatever face was measured, and the conduction offsets on 40, many of them derived from measured gaps. They were 0.91 and 0.93 eV off (root mean square). Half of the valence offsets were within 0.38 eV, but 19 missed by over 1 eV, and the worst by 3.9 eV. Sorted afterwards, those with a face that is said to be made neutral by a partly filled plane, or with a warning of a field, did no better than predicting no change, and those with a gap of over 6 eV were about 1.2 eV off. The work and the dipole are unchecked. About a fifth of the library was added after this comparison: most of its magnets, ordered alloys and semimetals, every crystal of over 24 atoms, and those with Pr, Nd or a noble gas.", "properties": {"valence offset": {"bar": "missed, with a mean error in a change of 0.92 eV, against a bar of 0.35 and 1.76 for predicting no change", "least_change_taken_as_resolved": "0.95 eV"}, "conduction offset": {"bar": "missed, with a mean error in a change of 0.70 eV, against a bar of 0.35 and 1.42 for predicting no change", "least_change_taken_as_resolved": "0.95 eV"}}}, "known_limit": "Our DFT code often warns that a k-mesh, which is shifted off Γ, lacks the crystal's symmetry. For 107 bulk crystals with that warning, the HSE06 gaps were within 0.1 eV of VASP's. Its effect on the slabs is untested.", "warnings": ["Nothing tests how far the two crystals would react in time, or whether this interface could be grown. Other faces, endings or oxygen contents can give very different values."], "caution": "Some of these results are doubtful; see the notes after them.", "substrate": {"formula": "LiI", "space_group": "Fm-3m", "lattice_lengths_A": [5.97, 5.97, 5.97], "face": "(100)", "cells_in_the_ending": 1, "outer_planes_before_relaxing": "LiI, LiI at 3.0 Å", "on_the_relaxed_bare_face": "each element's outermost atom lies at a depth of 0.0 Å for I and 0.3 Å for Li", "hse06_gap_eV": 4.96, "r2scan_rvv10_gap_without_spin_orbit_coupling_eV": 4.96, "spin_orbit_coupling_included": true, "bare_ionisation_energy_eV": 6.15, "bare_electron_affinity_eV": 1.19}, "film": {"formula": "GaSb", "space_group": "F-43m", "lattice_lengths_A": [6.11, 6.11, 6.11], "face": "(100)", "cells_in_the_ending": 2, "outer_planes_before_relaxing": "Ga, Sb₂ at 1.5 Å", "on_the_relaxed_bare_face": "each element's outermost atom lies at a depth of 0.0 Å for Ga and 0.1 Å for Sb", "note": "The lattice lengths are the unstrained crystal's, and the bare levels the strained film's.", "hse06_gap_eV": 0.61, "r2scan_rvv10_gap_without_spin_orbit_coupling_eV": 0.49, "spin_orbit_coupling_included": true, "bare_ionisation_energy_eV": 4.25, "bare_electron_affinity_eV": 3.64}, "fit": "2 cells of GaSb(100) on 2 of LiI(100), with [001] along [001], in 35.6 Å² and 60 atoms; the film is strained by −2.3% and −2.3% in the plane and +2.4% along its normal", "values": {"valence_offset_eV": 2.29, "conduction_offset_eV": -2.06, "work_of_separation_J_per_m2": 0.42, "shortest_distance_across_A": 2.99, "interface_dipole_eV": 0.39, "alignment": "straddling (type I), with the lower conduction edge in GaSb and the higher valence edge in GaSb"}, "standard_errors": {}, "definitions": {"valence_offset_eV": "The film's valence edge less the substrate's.", "conduction_offset_eV": "The film's conduction edge less the substrate's.", "work_of_separation_J_per_m2": "The energy to part the interface into two relaxed slabs, with the film still strained.", "shortest_distance_across_A": "The shortest distance between an atom of the substrate and one of the film.", "interface_dipole_eV": "How far joining raises the film's levels against the substrate's, from where a common vacuum level puts them."}, "search": ["the learned potential PET-MAD, with D3's dispersion, relaxed 32 placings of 2 pairs of endings, and has a work of separation of 0.47 J/m² for this one", "LiI ends, before relaxing and in one cell of its face, in LiI, LiI at 3.0 Å", "GaSb(100) is made neutral by a partly filled outer plane, and ends, before relaxing and in 2 cells of its face, in Ga, Sb₂ at 1.5 Å"], "other_endings": ["in the same DFT with GaSb ending in Sb, Ga₂ at 1.5 Å, which ranks 0.44 J/m² behind: valence offset +1.20 eV, conduction offset −3.15 eV, dipole −0.05 eV and work of separation 0.20 J/m², with a bare ionisation energy of 4.90 eV for GaSb and Sb–Li nearest across (its joined cell's furthest atom, of Sb, moved 0.89 Å; less sure, for next to no gap in the joined cell and states deep in a bare slab's gap)"], "bonding": "shortest distance across 2.99 Å (Sb–Li, the film's atom first); contacts within 1.17 times their covalent radii and 0.7 Å of both atoms' shortest: Sb–Li 5.6 per nm² at 2.99 Å", "structure": {"cell_A": [[4.222, 4.222, 0.0], [-4.222, 4.222, 0.0], [0.0, 0.0, 56.0]], "symbols": "Li I Li I Li I Li I Li I Li I Li I Li I Li I Li I Li I Li I Li I Li I Ga Sb Sb Ga Ga Sb Sb Ga Ga Sb Sb Ga Ga Sb Sb Ga Ga Sb Sb Ga Ga Sb Sb Ga Ga Sb Sb Ga Ga Sb Sb Ga", "substrate_atoms": 28, "positions_from_the_learned_potential_A": [[-4.22, 4.22, 6.81], [-2.11, 6.33, 6.54], [-2.1, 6.34, 9.47], [-4.22, 4.22, 9.6], [0.0, 8.44, 12.52], [2.11, 2.11, 12.52], [2.11, 2.11, 15.5], [0.0, 0.0, 15.5], [-0.0, 8.44, 18.49], [2.11, 2.11, 18.49], [2.1, 2.17, 21.34], [-4.18, 4.22, 21.47], [-4.03, 4.22, 24.37], [2.11, 2.21, 24.37], [0.01, 4.22, 6.81], [-2.11, 2.11, 6.54], [-2.1, 2.12, 9.47], [0.0, 4.22, 9.6], [0.0, 4.22, 12.52], [2.11, 6.33, 12.52], [2.11, 6.33, 15.5], [-0.0, 4.22, 15.5], [-0.0, 4.22, 18.49], [2.11, 6.33, 18.49], [2.1, 6.28, 21.33], [-0.04, 4.22, 21.47], [-0.21, 4.22, 24.37], [2.11, 6.22, 24.37], [-2.11, 4.23, 49.46], [2.11, 2.48, 49.33], [2.12, 5.97, 49.33], [0.0, 2.12, 47.7], [0.0, 6.33, 47.7], [-0.01, 4.23, 46.09], [-4.21, 4.22, 46.09], [-2.11, 4.22, 44.54], [2.11, 4.22, 44.54], [-2.11, 6.33, 42.97], [-2.11, 2.11, 42.97], [0.0, 2.11, 41.41], [0.0, 6.33, 41.41], [0.0, 4.22, 39.85], [-4.22, 4.22, 39.85], [-2.11, 4.22, 38.28], [2.11, 4.22, 38.28], [-2.11, 6.33, 36.72], [-2.11, 2.11, 36.72], [0.0, 2.11, 35.16], [0.0, 6.33, 35.16], [0.0, 4.22, 33.59], [-4.22, 4.22, 33.59], [-2.11, 4.22, 32.03], [2.11, 4.22, 32.03], [2.11, 2.13, 30.48], [2.11, 6.31, 30.48], [0.0, 2.11, 28.89], [0.0, 6.33, 28.89], [-0.37, 4.22, 27.33], [-3.85, 4.22, 27.33], [2.11, 4.22, 26.67]], "relaxed_positions_A": [[-4.22, 4.22, 6.81], [-2.11, 6.33, 6.54], [-2.1, 6.34, 9.47], [-4.22, 4.22, 9.6], [0.0, 8.44, 12.52], [2.11, 2.11, 12.52], [2.11, 2.11, 15.5], [0.0, 0.0, 15.5], [0.0, 8.44, 18.49], [2.11, 2.11, 18.49], [2.11, 2.17, 21.46], [-4.19, 4.22, 21.44], [-4.06, 4.22, 24.41], [2.11, 2.19, 24.39], [0.01, 4.22, 6.81], [-2.11, 2.11, 6.54], [-2.1, 2.12, 9.47], [0.0, 4.22, 9.6], [0.0, 4.22, 12.52], [2.11, 6.33, 12.52], [2.11, 6.33, 15.5], [0.0, 4.22, 15.5], [0.0, 4.22, 18.49], [2.11, 6.33, 18.49], [2.11, 6.28, 21.46], [-0.03, 4.22, 21.44], [-0.16, 4.22, 24.41], [2.11, 6.26, 24.39], [-2.11, 4.22, 49.55], [2.11, 2.48, 49.42], [2.12, 5.97, 49.42], [-0.0, 2.11, 47.78], [0.0, 6.33, 47.79], [-0.01, 4.23, 46.18], [-4.21, 4.22, 46.18], [-2.11, 4.22, 44.62], [2.11, 4.22, 44.62], [-2.11, 6.33, 43.06], [-2.11, 2.11, 43.06], [0.0, 2.11, 41.5], [0.0, 6.33, 41.5], [0.0, 4.22, 39.93], [-4.22, 4.22, 39.93], [-2.11, 4.22, 38.37], [2.11, 4.22, 38.37], [-2.11, 6.33, 36.81], [-2.11, 2.11, 36.81], [0.0, 2.11, 35.24], [0.0, 6.33, 35.24], [0.0, 4.22, 33.68], [-4.22, 4.22, 33.68], [-2.11, 4.22, 32.12], [2.11, 4.22, 32.12], [2.11, 2.12, 30.56], [2.11, 6.32, 30.56], [0.0, 2.11, 28.99], [0.0, 6.33, 28.99], [-0.38, 4.22, 27.39], [-3.84, 4.22, 27.39], [2.11, 4.22, 26.93]], "largest_force_eV_per_A": 0.054}, "notes_on_the_results": {"warnings": ["GaSb's bare levels, and so the dipole, are those of its partly filled plane, and may be far from a real surface's. So may the line-up, where the crystals hardly bond.", "Alone, the slab of GaSb has rearranged, moving an atom of Ga by 1.4 Å, much as in the joined cell. Its bare levels are that slab's, and the work is measured against it."]}, "run_times": ["structure search with the learned potential PET-MAD and D3 (60 atoms): 112 s on 16 vCPUs (AMD EPYC).", "r²SCAN+rVV10 potentials and edges of a bulk crystal in our DFT code, 2 runs (2 atoms): 4 s each on 16 vCPUs (AMD EPYC).", "HSE06 band edges of a bulk crystal in our DFT code, 2 runs (2 atoms): 6 to 8 s each on 16 vCPUs (AMD EPYC).", "r²SCAN+rVV10 relaxation of a slab in our DFT code, 5 runs (28 to 60 atoms): 24 to 337 s each on 16 vCPUs (AMD EPYC, Intel Xeon).", "r²SCAN+rVV10 single point of a slab in our DFT code, 5 runs (28 to 60 atoms): 18 to 93 s each on 16 vCPUs (AMD EPYC)."]}